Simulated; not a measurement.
{"material": "P-4m2 CdZnTe₂(100) [zincblende (110)] on Fd-3m La₂Hf₂O₇(110)", "family": "junctions of semiconductors and insulators", "design": {"substrate": "La2Hf2O7", "film": "CdZnTe2", "fit": 1}, "method": "One abrupt interface between two stoichiometric slabs in vacuum, at 0 K, with the film strained to the substrate. Indices are on the axes of each space group's standard setting. Each crystal was relaxed beforehand in r²SCAN+rVV10 in VASP. The learned potential PET-MAD ranked its faces and endings, and with D3 chose the arrangement, and but for magnetic metals and some other magnets set the film's thinning and inner displacements and each slab's far face, which DFT holds as they are. r²SCAN+rVV10 in our DFT code (PAW, 480 eV, dipole correction) relaxed up to 6 Å on each side of the interface, and the same atoms of each slab alone, for up to three pairs of endings. The values are those of the pair with the highest work of separation less the cost of its two cuts, which is the potential's less what the bare slabs gain in DFT. Band edges are those of the unstrained bulk crystals in HSE06, plus any spin–orbit shift from r²SCAN in VASP, lined up by the atoms' potentials in each slab's middle, and followed to the interface along any field there.", "check_against_measurements": {"summary": "The valence offsets were compared with published measurements on 103 pairs, whatever face was measured, and the conduction offsets on 40, many of them derived from measured gaps. They were 0.91 and 0.93 eV off (root mean square). Half of the valence offsets were within 0.38 eV, but 19 missed by over 1 eV, and the worst by 3.9 eV. Sorted afterwards, those with a face that is said to be made neutral by a partly filled plane, or with a warning of a field, did no better than predicting no change, and those with a gap of over 6 eV were about 1.2 eV off. The work and the dipole are unchecked. About a fifth of the library was added after this comparison: most of its magnets, ordered alloys and semimetals, every crystal of over 24 atoms, and those with Pr, Nd or a noble gas.", "properties": {"valence offset": {"bar": "missed, with a mean error in a change of 0.92 eV, against a bar of 0.35 and 1.76 for predicting no change", "least_change_taken_as_resolved": "0.95 eV"}, "conduction offset": {"bar": "missed, with a mean error in a change of 0.70 eV, against a bar of 0.35 and 1.42 for predicting no change", "least_change_taken_as_resolved": "0.95 eV"}}}, "known_limit": "Our DFT code often warns that a k-mesh, which is shifted off Γ, lacks the crystal's symmetry. For 107 bulk crystals with that warning, the HSE06 gaps were within 0.1 eV of VASP's. Its effect on the slabs is untested.", "warnings": ["Under this face, CdZnTe₂'s ordered cell has planes with unlike shares of Cd and Zn, where a random alloy's are alike. So its bare levels and the values belong to this ordering and ending, and needn't be the alloy's.", "CdZnTe₂ is a small ordered cell, which stands for a crystal whose mixed atoms are usually disordered. Its gap and band edges may differ from a random one's by a few tenths of an eV.", "Nothing tests how far the two crystals would react in time, or whether this interface could be grown. Other faces, endings or oxygen contents can give very different values."], "caution": "Some of these results are doubtful; see the notes after them.", "substrate": {"formula": "La2Hf2O7", "space_group": "Fd-3m", "lattice_lengths_A": [10.736, 10.736, 10.736], "face": "(110)", "cells_in_the_ending": 1, "outer_planes_before_relaxing": "O₂, LaHf at 0.3 Å, O₂ at 0.7 Å, La₂Hf₂O₆ at 2.2 Å (the cut goes through a plane of O₄, and leaves it partly filled, with O₂)", "on_the_relaxed_bare_face": "each element's outermost atom lies at a depth of 0.0 Å for O, 0.2 Å for La and 0.3 Å for Hf", "hse06_gap_eV": 5.9, "r2scan_rvv10_gap_without_spin_orbit_coupling_eV": 4.76, "spin_orbit_coupling_included": true, "bare_ionisation_energy_eV": 6.66, "bare_electron_affinity_eV": 0.76}, "film": {"formula": "CdZnTe2", "space_group": "P-4m2", "lattice_lengths_A": [4.431, 4.431, 6.381], "face": "(100)", "cells_in_the_ending": 1, "outer_planes_before_relaxing": "ZnTe, CdTe at 2.2 Å", "on_the_relaxed_bare_face": "each element's outermost atom lies at a depth of 0.0 Å for Te, 0.8 Å for Zn and 2.4 Å for Cd", "note": "The lattice lengths are the unstrained crystal's, and the bare levels the strained film's.", "hse06_gap_eV": 1.53, "r2scan_rvv10_gap_without_spin_orbit_coupling_eV": 1.36, "spin_orbit_coupling_included": true, "bare_ionisation_energy_eV": 5.4, "bare_electron_affinity_eV": 3.87}, "fit": "3 cells of CdZnTe₂(100) on 1 of La₂Hf₂O₇(110), with [011] along [1-10], in 81.5 Å² and 170 atoms; the film is strained by −1.1% and −2.9% in the plane and +2.0% along its normal", "values": {"valence_offset_eV": 2.34, "conduction_offset_eV": -2.04, "work_of_separation_J_per_m2": 0.43, "shortest_distance_across_A": 1.93, "interface_dipole_eV": 1.07, "alignment": "straddling (type I), with the lower conduction edge in CdZnTe₂ and the higher valence edge in CdZnTe₂"}, "standard_errors": {"work_of_separation_J_per_m2": 0.01, "valence_offset_eV": 0.08, "conduction_offset_eV": 0.08, "interface_dipole_eV": 0.03, "shortest_distance_across_A": 0.14}, "definitions": {"valence_offset_eV": "The film's valence edge less the substrate's.", "conduction_offset_eV": "The film's conduction edge less the substrate's.", "work_of_separation_J_per_m2": "The energy to part the interface into two relaxed slabs, with the film still strained.", "shortest_distance_across_A": "The shortest distance between an atom of the substrate and one of the film.", "interface_dipole_eV": "How far joining raises the film's levels against the substrate's, from where a common vacuum level puts them.", "standard_errors": "Rough allowances for tied endings, a field in a slab, charge in r²SCAN's bands or a semimetal's gap on the k-mesh. They aren't statistical, and leave out the method's own error."}, "search": ["the learned potential PET-MAD, with D3's dispersion, relaxed 32 placings of 2 pairs of endings, and has a work of separation of 0.46 J/m² for this one", "La₂Hf₂O₇ ends, before relaxing and in one cell of its face, in O₂, LaHf at 0.3 Å, O₂ at 0.7 Å, La₂Hf₂O₆ at 2.2 Å (the cut goes through a plane of O₄, and leaves it partly filled, with O₂)", "CdZnTe₂ ends, before relaxing and in one cell of its face, in ZnTe, CdTe at 2.2 Å", "CdZnTe₂'s indices are on its ordered cell's axes, and its (100) is the (110) face of its parent zincblende"], "other_endings": ["in the same DFT with CdZnTe₂ ending in CdTe, ZnTe at 2.2 Å, which ranks 0.02 J/m² behind: valence offset +2.50 eV, conduction offset −1.87 eV, dipole +1.12 eV and work of separation 0.42 J/m², with a bare ionisation energy of 5.28 eV for CdZnTe₂ and Cd–O nearest across (its joined cell's furthest atom, of Cd, moved 0.73 Å)", "another pair of endings ties with the first, in this ranking or in the potential's alone, so its values could have come first"], "bonding": "shortest distance across 1.93 Å (Zn–O, the film's atom first); contacts within 1.17 times their covalent radii and 0.7 Å of both atoms' shortest: Zn–O 2.5 per nm² at 1.93–2.01 Å, Te–Hf 1.2 per nm² at 3.13 Å, Te–La 2.5 per nm² at 3.46–3.63 Å", "structure": {"cell_A": [[7.592, 0.0, 0.0], [0.0, 10.736, 0.0], [0.0, 0.0, 56.0]], "symbols": "O O La Hf O O La La Hf Hf O O O O O O O O O O La La Hf Hf O O O O La La Hf Hf O O O O O O O O O O La La Hf Hf O O O O La La Hf Hf O O O O O O O O O O La La Hf Hf O O O O La La Hf Hf O O O O O O O O O O La La Hf Hf O O O O La La Hf Hf O O O O O O O O La Hf O O Cd Te Zn Te Cd Te Zn Te Cd Te Zn Te Cd Te Zn Te Cd Te Zn Te Cd Te Zn Te Cd Te Zn Te Cd Te Zn Te Cd Te Zn Te Cd Te Zn Te Cd Te Zn Te Cd Te Zn Te Cd Te Zn Te Cd Te Zn Te Cd Te Zn Te", "substrate_atoms": 110, "positions_from_the_learned_potential_A": [[5.9, 8.11, 7.24], [1.69, 8.11, 7.23], [3.79, 9.57, 7.44], [7.59, 9.23, 7.58], [1.48, 0.01, 7.8], [6.12, 0.01, 7.79], [1.92, 6.7, 9.21], [5.67, 6.7, 9.2], [1.8, 1.2, 9.4], [5.79, 1.2, 9.4], [3.79, 8.3, 9.26], [0.0, 5.51, 9.34], [0.0, 2.12, 9.33], [3.8, 0.72, 9.07], [0.0, 8.55, 9.39], [3.8, 5.18, 9.32], [1.58, 10.7, 10.9], [2.26, 2.7, 10.76], [5.34, 2.7, 10.76], [6.01, 10.7, 10.9], [7.59, 4.04, 11.06], [3.8, 9.26, 11.3], [7.59, 9.32, 11.29], [3.79, 4.1, 11.09], [6.01, 8.07, 11.57], [5.35, 5.36, 11.59], [2.24, 5.36, 11.58], [1.58, 8.07, 11.57], [5.69, 1.34, 13.11], [1.9, 1.34, 13.11], [5.69, 6.71, 13.11], [1.9, 6.71, 13.11], [7.59, 2.68, 13.11], [3.8, 10.74, 13.11], [3.8, 7.57, 13.11], [0.0, 5.85, 13.11], [3.8, 3.16, 13.11], [0.0, 10.26, 13.11], [5.35, 5.37, 14.67], [6.03, 8.05, 14.67], [1.56, 8.05, 14.67], [2.24, 5.37, 14.67], [3.8, 9.39, 15.01], [0.0, 4.03, 15.01], [3.8, 4.03, 15.01], [0.0, 9.39, 15.01], [2.24, 2.68, 15.34], [1.56, 10.74, 15.34], [6.03, 10.74, 15.34], [5.35, 2.68, 15.34], [1.9, 6.71, 16.9], [5.69, 6.71, 16.9], [1.9, 1.34, 16.9], [5.69, 1.34, 16.9], [3.8, 8.05, 16.9], [0.0, 5.37, 16.9], [0.0, 2.2, 16.9], [3.8, 0.48, 16.9], [0.0, 8.53, 16.9], [3.8, 4.89, 16.9], [1.56, 0.0, 18.46], [2.24, 2.68, 18.46], [5.35, 2.68, 18.46], [6.03, 0.0, 18.46], [0.0, 4.03, 18.8], [3.8, 9.39, 18.8], [0.0, 9.39, 18.8], [3.8, 4.03, 18.8], [6.03, 8.05, 19.14], [5.35, 5.37, 19.14], [2.24, 5.37, 19.14], [1.56, 8.05, 19.14], [5.63, 1.43, 20.7], [1.9, 1.4, 20.65], [5.72, 6.67, 20.69], [1.89, 6.67, 20.69], [7.59, 2.71, 20.73], [3.76, 10.73, 20.71], [3.81, 7.54, 20.69], [0.0, 5.84, 20.68], [3.75, 3.19, 20.73], [0.04, 10.31, 20.7], [5.38, 5.36, 22.24], [6.03, 8.05, 22.24], [1.56, 8.17, 22.07], [2.25, 5.38, 22.24], [3.76, 9.18, 22.5], [0.02, 4.08, 22.75], [3.8, 4.13, 22.75], [7.58, 9.35, 22.52], [2.22, 2.76, 23.11], [1.55, 10.72, 23.1], [5.9, 10.73, 22.77], [5.32, 2.7, 22.94], [2.03, 6.59, 24.95], [5.75, 6.68, 24.55], [1.76, 1.35, 24.48], [5.71, 1.2, 24.32], [3.86, 8.26, 24.61], [0.09, 5.48, 24.49], [7.49, 2.13, 24.53], [3.75, 0.97, 24.93], [0.13, 8.46, 24.37], [3.87, 5.13, 24.52], [1.43, 0.23, 26.27], [6.04, 10.39, 25.55], [3.7, 9.73, 26.42], [0.06, 9.24, 26.17], [6.56, 7.64, 26.66], [1.84, 8.36, 26.53], [4.67, 0.82, 48.03], [2.2, 10.62, 48.77], [1.29, 0.53, 46.4], [6.41, 10.33, 46.32], [5.04, 0.55, 44.09], [2.38, 10.49, 44.09], [1.24, 0.56, 41.82], [6.38, 10.34, 41.83], [5.04, 0.55, 39.57], [2.38, 10.49, 39.56], [1.24, 0.56, 37.3], [6.38, 10.34, 37.3], [5.04, 0.55, 35.04], [2.38, 10.49, 35.04], [1.29, 0.54, 32.73], [6.45, 10.27, 32.9], [4.86, 0.55, 30.91], [2.26, 10.56, 30.31], [0.95, 0.93, 28.1], [6.26, 10.4, 28.68], [7.2, 4.4, 48.03], [4.73, 3.46, 48.77], [3.82, 4.1, 46.4], [1.35, 3.17, 46.32], [7.57, 4.12, 44.09], [4.91, 3.33, 44.09], [3.77, 4.14, 41.82], [1.32, 3.18, 41.83], [7.57, 4.12, 39.57], [4.91, 3.33, 39.56], [3.77, 4.14, 37.3], [1.32, 3.18, 37.3], [7.57, 4.12, 35.04], [4.91, 3.33, 35.04], [3.74, 4.22, 32.87], [1.31, 3.18, 32.72], [0.09, 4.06, 30.33], [4.98, 3.31, 30.72], [3.39, 4.17, 28.93], [1.2, 3.49, 27.8], [2.13, 7.98, 48.03], [7.27, 7.04, 48.77], [6.35, 7.68, 46.4], [3.88, 6.75, 46.32], [2.51, 7.7, 44.09], [7.44, 6.91, 44.09], [6.31, 7.72, 41.82], [3.85, 6.76, 41.83], [2.51, 7.7, 39.57], [7.44, 6.91, 39.56], [6.31, 7.72, 37.3], [3.85, 6.76, 37.3], [2.51, 7.7, 35.04], [7.44, 6.91, 35.04], [6.28, 7.65, 32.82], [3.8, 6.84, 32.72], [2.52, 7.76, 30.34], [7.49, 6.83, 30.63], [6.22, 7.61, 28.55], [3.85, 6.58, 28.17]], "relaxed_positions_A": [[5.9, 8.11, 7.24], [1.69, 8.11, 7.23], [3.79, 9.57, 7.44], [7.59, 9.23, 7.58], [1.48, 0.01, 7.8], [6.12, 0.01, 7.79], [1.92, 6.7, 9.21], [5.67, 6.7, 9.2], [1.8, 1.2, 9.4], [5.79, 1.2, 9.4], [3.79, 8.3, 9.26], [0.0, 5.51, 9.34], [0.0, 2.12, 9.33], [3.8, 0.72, 9.07], [0.0, 8.55, 9.39], [3.8, 5.18, 9.32], [1.58, 10.7, 10.9], [2.26, 2.7, 10.76], [5.34, 2.7, 10.76], [6.01, 10.7, 10.9], [7.59, 4.04, 11.06], [3.8, 9.26, 11.3], [7.59, 9.32, 11.29], [3.79, 4.1, 11.09], [6.01, 8.07, 11.57], [5.35, 5.36, 11.59], [2.24, 5.36, 11.58], [1.58, 8.07, 11.57], [5.69, 1.34, 13.11], [1.9, 1.34, 13.11], [5.69, 6.71, 13.11], [1.9, 6.71, 13.11], [7.59, 2.68, 13.11], [3.8, 10.74, 13.11], [3.8, 7.57, 13.11], [0.0, 5.85, 13.11], [3.8, 3.16, 13.11], [0.0, 10.26, 13.11], [5.35, 5.37, 14.67], [6.03, 8.05, 14.67], [1.56, 8.05, 14.67], [2.24, 5.37, 14.67], [3.8, 9.39, 15.01], [0.0, 4.03, 15.01], [3.8, 4.03, 15.01], [0.0, 9.39, 15.01], [2.24, 2.68, 15.34], [1.56, 10.74, 15.34], [6.03, 10.74, 15.34], [5.35, 2.68, 15.34], [1.9, 6.71, 16.9], [5.69, 6.71, 16.9], [1.9, 1.34, 16.9], [5.69, 1.34, 16.9], [3.8, 8.05, 16.9], [0.0, 5.37, 16.9], [0.0, 2.2, 16.9], [3.8, 0.48, 16.9], [0.0, 8.53, 16.9], [3.8, 4.89, 16.9], [1.56, 0.0, 18.46], [2.24, 2.68, 18.46], [5.35, 2.68, 18.46], [6.03, 0.0, 18.46], [0.0, 4.03, 18.8], [3.8, 9.39, 18.8], [0.0, 9.39, 18.8], [3.8, 4.03, 18.8], [6.03, 8.05, 19.14], [5.35, 5.37, 19.14], [2.24, 5.37, 19.14], [1.56, 8.05, 19.14], [5.65, 1.42, 20.69], [1.91, 1.4, 20.67], [5.71, 6.67, 20.69], [1.89, 6.67, 20.7], [7.59, 2.71, 20.73], [3.77, 10.74, 20.71], [3.81, 7.55, 20.69], [0.01, 5.85, 20.67], [3.76, 3.19, 20.73], [0.05, 10.29, 20.7], [5.38, 5.35, 22.24], [6.04, 8.05, 22.23], [1.57, 8.11, 22.17], [2.25, 5.37, 22.24], [3.8, 9.2, 22.49], [0.01, 4.06, 22.76], [3.8, 4.12, 22.75], [7.59, 9.34, 22.52], [2.22, 2.74, 23.11], [1.57, 10.72, 23.07], [5.93, 10.72, 22.8], [5.33, 2.69, 22.95], [2.0, 6.68, 24.74], [5.74, 6.69, 24.58], [1.77, 1.33, 24.47], [5.72, 1.2, 24.33], [3.9, 8.3, 24.59], [0.08, 5.5, 24.46], [7.5, 2.13, 24.53], [3.75, 0.95, 24.9], [0.06, 8.5, 24.39], [3.85, 5.15, 24.5], [1.42, 0.24, 26.29], [6.06, 10.43, 25.6], [3.72, 9.73, 26.43], [0.05, 9.24, 26.21], [6.5, 7.67, 26.7], [1.83, 8.35, 26.46], [4.62, 0.82, 48.11], [2.16, 10.61, 48.85], [1.25, 0.52, 46.48], [6.37, 10.32, 46.4], [5.0, 0.54, 44.17], [2.33, 10.48, 44.17], [1.2, 0.55, 41.9], [6.34, 10.34, 41.91], [5.0, 0.54, 39.64], [2.33, 10.48, 39.64], [1.2, 0.55, 37.38], [6.34, 10.34, 37.38], [5.0, 0.54, 35.12], [2.33, 10.48, 35.12], [1.24, 0.54, 32.79], [6.4, 10.26, 32.98], [4.81, 0.53, 30.99], [2.21, 10.56, 30.37], [0.9, 0.92, 28.11], [6.2, 10.41, 28.73], [7.15, 4.4, 48.11], [4.69, 3.46, 48.85], [3.78, 4.1, 46.48], [1.31, 3.16, 46.4], [7.53, 4.12, 44.17], [4.86, 3.32, 44.17], [3.73, 4.13, 41.9], [1.28, 3.18, 41.91], [7.53, 4.12, 39.64], [4.86, 3.32, 39.64], [3.73, 4.13, 37.38], [1.28, 3.18, 37.38], [7.53, 4.12, 35.12], [4.86, 3.32, 35.12], [3.7, 4.22, 32.94], [1.27, 3.17, 32.81], [0.05, 4.07, 30.42], [4.94, 3.3, 30.8], [3.36, 4.17, 29.0], [1.16, 3.47, 27.9], [2.09, 7.98, 48.11], [7.22, 7.03, 48.85], [6.31, 7.68, 46.48], [3.84, 6.74, 46.4], [2.47, 7.7, 44.17], [7.39, 6.9, 44.17], [6.26, 7.71, 41.9], [3.81, 6.76, 41.91], [2.47, 7.7, 39.64], [7.39, 6.9, 39.64], [6.26, 7.71, 37.38], [3.81, 6.76, 37.38], [2.47, 7.7, 35.12], [7.39, 6.9, 35.12], [6.24, 7.64, 32.87], [3.75, 6.84, 32.79], [2.5, 7.76, 30.41], [7.46, 6.84, 30.68], [6.14, 7.63, 28.59], [3.78, 6.58, 28.23]], "largest_force_eV_per_A": 0.075}, "notes_on_the_results": {"warnings": ["La₂Hf₂O₇'s bare levels, and so the dipole, are those of its partly filled plane, and may be far from a real surface's. So may the line-up, where the crystals hardly bond."]}, "run_times": ["structure search with the learned potential PET-MAD and D3 (170 atoms): 402 s on 16 vCPUs (AMD EPYC).", "r²SCAN+rVV10 potentials and edges of a bulk crystal in our DFT code, 2 runs (4 to 22 atoms): 5 to 9 s each on 16 vCPUs (AMD EPYC).", "HSE06 band edges of a bulk crystal in our DFT code (22 atoms): 20 s on 60 vCPUs (AMD EPYC).", "HSE06 band edges of a bulk crystal in our DFT code (4 atoms): 8 s on 16 vCPUs (AMD EPYC).", "r²SCAN+rVV10 relaxation of a slab in our DFT code, 5 runs (60 to 170 atoms): 30 to 1,311 s each on 16 vCPUs (AMD EPYC, Intel Xeon).", "r²SCAN+rVV10 single point of a slab in our DFT code, 5 runs (60 to 170 atoms): 104 to 634 s each on 16 vCPUs (AMD EPYC, Intel Xeon)."]}